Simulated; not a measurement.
{"property": "nucleation of a metal on a surface: a small cluster, flat against heaped", "metal": "Cu", "atoms": 3, "substrate": "a free monolayer of MoS₂, with one top S in 16 missing", "series": ["Cu clusters on a free monolayer of MoS₂, with one top S in 16 missing, by the number of atoms", "Clusters of 3 atoms on a free monolayer of MoS₂, with one top S in 16 missing, by the metal", "Clusters of 3 Cu atoms, by the substrate"], "slab": "The sheet has the bulk crystal's lattice, and one atom is held so that it can't drift. Its cell has 47 atoms.", "method": "Plane-wave PAW DFT, with a dipole correction, a 2×2 k-mesh and 0.03 eV of Gaussian smearing, from which the energies are extrapolated to none. r²SCAN+rVV10 (cutoff 450 eV) chose the structures. PBEsol (420 eV) and rev-vdW-DF2 (420 eV) relaxed those again wherever they give a value, with no wider search. All are on r²SCAN+rVV10's lattice. In the DFT code each final energy had a search for lower electronic states with collinear spins, which doesn't try every magnetic order. There is no spin–orbit, zero-point or thermal term, and no vibrations were calculated. The free atom is in each method's lowest state, which needn't be the real atom's.", "search": "The learned potentials PET-MAD-S v1.6.0 and PET-OMat-S v1.0.0 (with D3) and a third one relaxed 370 random, grown and altered starts, and any that split or came within 4.3 Å of its periodic image was dropped. r²SCAN+rVV10 at 450 eV on a 1×1 k-mesh shifted off Γ began to relax 17 of their low structures, and went on with 8, of which 3 had the full settings. A potential also chose some of the relaxations' steps, but every structure here ends on DFT's own forces (at most 0.06 eV/Å, or 0.08 in the other relaxed methods).", "definitions": "A cluster is heaped if an atom sits on top of others, or stands over 1.2 Å above one and clearly further from the slab, so an upright one counts. Any other is called flat, and can be tilted, puckered or even three-dimensional. Either may be a saddle. One under which a bond of the slab has parted counts apart, as reacted. Reactions, alloying and defects weren't searched for. But for their difference, the energies are of the lower of flat and heaped, and a positive binding is a gain.", "known_errors": "This method missed our own marks against measurements. In r²SCAN+rVV10, dimers' binding on metals had a median error of 47% (0.09 eV; always guessing the measured median gives 34%), too strong in 6 of 14, with the right sign in 10 of 11 changes over 0.1 eV. Lone atoms' binding, nearly all on metals, had a median error of 26% (0.53 eV; always guessing the measured median gives 15%), too strong in 21 of 26, with the right sign in 48 of 62 changes over 0.1 eV. Whether the flat cluster of six is the lower gave the observed wetting in 50 of 59 pairs, and wrongly said 'wets' in 9 and 'does not wet' in 0, while guessing that metals alone are wetted gets 50. No nitride, silica or passivated face was among these. A search of twice the effort from another seed, on 25 random pairs of this sort, ended over 0.1 eV lower for 8 of 129 structures and as much higher for 1 (by at most 1.2 eV, or 11% of that one's binding against free atoms). It found 6 forms that the first hadn't, and missed 3. With a denser mesh (and a metal one layer thicker) or a wider sheet, the binding per atom of 12 clusters of four against free atoms moved by at most 0.09 eV (2%). Heaped less flat moved by at most 0.11 eV (10% of its mean size), but for one case whose new search missed the lowest heap, by 2.0 eV.", "doubts": ["The lone adatom sits in the cell's one vacancy, so a binding against lone adatoms or smaller clusters sets one cluster on one vacancy against parts that each have their own. It's far weaker than the binding of an atom that arrives over the perfect sheet, and a negative value doesn't mean that the atoms repel."], "energies_eV": {"heaped less flat, for the whole cluster (positive if flat is lower)": {"r²SCAN+rVV10": 0.24, "PBEsol": 0.22, "rev-vdW-DF2": -0.06}, "binding per atom, against lone adatoms": {"r²SCAN+rVV10": -0.29, "PBEsol": -0.27, "rev-vdW-DF2": -0.31}, "binding of the last atom, against a lone adatom": {"r²SCAN+rVV10": -0.1, "PBEsol": -0.08, "rev-vdW-DF2": 0.07}, "energy per atom over the bulk metal": {"r²SCAN+rVV10": 1.11, "PBEsol": 1.07, "rev-vdW-DF2": 1.02}, "binding per atom, against free atoms": {"r²SCAN+rVV10": 3.02, "PBEsol": 3.0, "rev-vdW-DF2": 2.58}}, "agreement_on_the_sign": {"heaped less flat, for the whole cluster (positive if flat is lower)": "the methods disagree", "binding per atom, against lone adatoms": "all 3 methods agree"}, "structures_in_r²SCAN+rVV10": {"surface_cell_ang": [[12.69, 0.0], [-6.35, 10.99]], "flat": {"shape": "planar", "raised_atoms": 0, "distances_between_neighbours_ang": [2.33, 2.33, 2.35], "each_atom's_nearest_in_the_slab_ang": ["S 2.31, S 2.32", "S 2.31, S 2.31", "S 2.30, S 2.32"], "heights_over_the_clean_slab's_highest_atom_but_H_ang": [1.03, 1.04, 1.03], "largest_move_of_a_slab_atom_but_H_ang": 0.1, "bader_charge_e": 0.65, "atoms'_Hirshfeld_moments_muB": [0.1, 0.0, 0.1], "moment_of_the_cell_muB": 1.0, "highest_filled_and_lowest_empty_level_on_the_mesh_from_the_vacuum_eV": [-5.11, -4.57], "binding_within_the_cluster_lifted_off_and_frozen_eV": 3.92, "binding_of_that_frozen_cluster_to_the_slab_eV": 5.15, "distance_to_its_periodic_image_ang": 10.3, "atoms_from_its_middle_ang": ["Cu 1.17 0.68 0.00", "Cu -1.16 0.67 0.00", "Cu -0.01 -1.35 0.00"], "nearest_slab_atoms_ang": ["S 1.55 -2.69 -1.06", "S 3.10 0.00 -1.06", "S -1.54 2.70 -1.05", "S -3.10 -0.02 -1.05", "S 1.54 2.72 -1.04", "S -1.58 -2.70 -1.04", "Mo -1.53 0.88 -2.68", "Mo -0.04 -1.82 -2.70", "Mo 1.55 0.94 -2.70"]}, "heaped": {"shape": "planar", "raised_atoms": 1, "distances_between_neighbours_ang": [2.29, 2.33, 2.34], "each_atom's_nearest_in_the_slab_ang": ["S 2.24, S 2.24", "Mo 2.61, Mo 2.61, S 2.73, S 2.73", "S 4.11"], "heights_over_the_clean_slab's_highest_atom_but_H_ang": [1.19, 0.4, 2.68], "largest_move_of_a_slab_atom_but_H_ang": 0.09, "bader_charge_e": 0.33, "atoms'_Hirshfeld_moments_muB": [0.0, 0.1, 0.0], "moment_of_the_cell_muB": 1.0, "highest_filled_and_lowest_empty_level_on_the_mesh_from_the_vacuum_eV": [-4.79, -4.38], "binding_within_the_cluster_lifted_off_and_frozen_eV": 3.95, "binding_of_that_frozen_cluster_to_the_slab_eV": 4.88, "distance_to_its_periodic_image_ang": 10.9, "atoms_from_its_middle_ang": ["Cu -1.14 0.65 -0.24", "Cu 0.77 -0.45 -1.02", "Cu 0.37 -0.20 1.26"], "nearest_slab_atoms_ang": ["S -2.82 -0.23 -1.42", "S -1.22 2.54 -1.43", "Mo 0.40 -2.02 -3.07", "Mo 1.95 0.65 -3.07", "S 3.46 -0.24 -1.45", "S 1.93 -2.88 -1.45", "Mo -1.23 0.70 -3.04", "S 1.92 2.46 -1.48", "S -1.18 -2.89 -1.48"]}}, "lone_adatom": {"binding_against_the_free_atom_eV": {"r²SCAN+rVV10": 3.31, "PBEsol": 3.27, "rev-vdW-DF2": 2.89}, "in_r²SCAN+rVV10": {"each_atom's_nearest_in_the_slab_ang": ["Mo 2.59, Mo 2.59, Mo 2.59"], "heights_over_the_clean_slab's_highest_atom_but_H_ang": [0.21], "largest_move_of_a_slab_atom_but_H_ang": 0.13, "bader_charge_e": 0.11, "atoms'_Hirshfeld_moments_muB": [0.1], "moment_of_the_cell_muB": 1.0, "highest_filled_and_lowest_empty_level_on_the_mesh_from_the_vacuum_eV": [-5.05, -4.72]}}, "free_atom's_unpaired_electrons": {"r²SCAN+rVV10": 1.0, "PBEsol": 1.0, "rev-vdW-DF2": 1.0, "HSE06+D3(BJ)": 1.0}, "bulk_metal_cohesive_energy_eV": {"r²SCAN+rVV10": 4.14, "PBEsol": 4.08, "rev-vdW-DF2": 3.6}, "clean_slab_in_r²SCAN+rVV10": {"band_edges_from_the_vacuum_on_a_3x3_mesh_through_Gamma_eV": [-6.02, -4.85]}, "other_runs": "Those of the lone adatom, the clean slab and the other references are in this pair's record of two atoms, and each smaller cluster's in its own.", "run_times": ["relaxations with a learned potential, and not DFT, 4 runs (50 atoms): 1 to 11 s each on one shared H100.", "search for a cluster's structures on the learned potential PET-MAD-S v1.6.0 (50 atoms): 197 s on 8 vCPUs (Intel Xeon).", "search for a cluster's structures on the learned potential PET-OMat-S v1.0.0 (50 atoms): 292 s on 8 vCPUs (AMD EPYC).", "r²SCAN+rVV10 points of a first look at a cluster, in the DFT code, 7 runs (50 atoms): 75 to 109 s each on 8 vCPUs (AMD EPYC, Intel Xeon).", "r²SCAN+rVV10 points of a first look at a cluster (first steps chosen on PET-MAD-S v1.6.0, corrected to them), in the DFT code, 6 runs (50 atoms): 69 to 124 s each on 8 vCPUs (AMD EPYC).", "r²SCAN+rVV10 points of a first look at a cluster (first steps chosen on PET-OMat-S v1.0.0, corrected to them), in the DFT code, 4 runs (50 atoms): 84 to 132 s each on 8 vCPUs (AMD EPYC).", "r²SCAN+rVV10 points that relax a cluster (first steps chosen on PET-OMat-S v1.0.0, corrected to them), in the DFT code, 3 runs (50 atoms): 45 to 47 s each on 8 vCPUs (AMD EPYC).", "r²SCAN+rVV10 points that relax a cluster (first steps chosen on PET-MAD-S v1.6.0, corrected to them), in the DFT code (50 atoms): 70 s on 8 vCPUs (AMD EPYC).", "r²SCAN+rVV10 points that relax a cluster, in the DFT code, 4 runs (50 atoms): 161 to 204 s each on 8 vCPUs (AMD EPYC).", "r²SCAN+rVV10 points that relax a cluster, with the search for lower states (first steps chosen on PET-OMat-S v1.0.0, corrected to them), in the DFT code, 2 runs (50 atoms): 201 to 385 s each on 16 vCPUs (AMD EPYC).", "r²SCAN+rVV10 points that relax a cluster, with the search for lower states (first steps chosen on PET-MAD-S v1.6.0, corrected to them), in the DFT code (50 atoms): 230 s on 16 vCPUs (AMD EPYC).", "PBEsol points that relax a cluster, with the search for lower states (first steps chosen on PET-OMat-S v1.0.0, corrected to them), in the DFT code, 2 runs (50 atoms): 110 to 133 s each on 16 vCPUs (AMD EPYC).", "rev-vdW-DF2 points that relax a cluster, with the search for lower states (first steps chosen on PET-OMat-S v1.0.0, corrected to them), in the DFT code, 2 runs (50 atoms): 128 to 146 s each on 16 vCPUs (AMD EPYC).", "r²SCAN+rVV10 single points of a cluster lifted off its slab, with the search for lower states, in the DFT code, 2 runs (3 atoms): 45 to 77 s each on 8 vCPUs (AMD EPYC)."]}